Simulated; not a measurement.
{"film": "amorphous In–Hf–Zn oxide (In:Hf:Zn = 3:1:2)", "defect": "an oxygen vacancy", "series": "Oxygen vacancies in amorphous In–Hf–Zn oxide (In:Hf:Zn = 3:1:2), from site to site", "method": "Plane-wave PAW DFT in our DFT code, at the one k-point (¼, ¼, ¼) and at the film's own fixed lattice. r²SCAN found the structures, with the middle of a smooth cutoff at 330 eV in the searches and then at 540 eV. HSE06, DD-PBE0 and HISS are single points at those structures, at 510 eV. DD-PBE0 has 1/ε∞ = 0.251 of exact exchange, by the film's calculated ε∞, and HISS is a double range-separated hybrid. An even number of electrons was relaxed without spin, and then tested for a lower magnetic state in r²SCAN, but in the hybrids only at saddles with a narrow gap. \"HSE06, relaxed\" is no single point, but has each structure converged again in HSE06. At each charge DFT relaxed starting structures about the site, and for a full shell that stayed there a learned potential proposed more. The lowest form at the site was taken, which needn't be the lowest in the cell. Where hops were searched, it then settled, step by step, into any lower minimum that it reaches with its electrons kept, either over less than 0.2 eV or, if that minimum is no hop away, by a way no higher than its lowest hop. Values are for the settled form unless they say otherwise. A vacancy lies at that O site of the perfect film which is left over when all O are matched to those by the least movement, so it can move while trapped electrons stay on some of the same metals. An ionised one often settles at another site, and its main level then includes that move. Annealing, which wasn't done, would let an ionised one find lower sites and the glass close up further about it, and so raise its levels. Where no other start held two electrons, some moved metals or an O by 1 to 3 Å to make room for them, and how fast such a form arises is unknown. A hop moves an O or H by over 1.5 Å to another site, or changes what an H is bonded to. It keeps any trapped electrons at every minimum and saddle on its way, and in r²SCAN has a barrier back of at least 0.15 eV. Its barrier is r²SCAN's highest saddle over the start, with no zero-point energy or correction for images. Where it has several, those within 0.1 eV of that one were tested too, and some lower ones, as where its prefactor is large. Its rate adds the waiting time over any of them that lengthens the wait by a quarter or more in some method. An untested one may still be the slowest. A rate is along that one way, and counts no time in any minimum but the start. A hop's end may fall further. A single hop may be undone, so these aren't the activation energies of diffusion. Climbing-image nudged elastic bands (NEBs) ran towards the likeliest neighbouring minima. A saddle was sought at each hump, and any that converged was relaxed down both sides, until saddles, or NEBs with no hump, joined the two ends, or a few rounds had run. The lowest hops found are given, with each sort of end in turn. Rates are from harmonic transition-state theory with quantum modes and no thermal expansion, times Skodje and Truhlar's tunnelling factor for a parabolic barrier. A prefactor is one saddle's rate divided by exp(−barrier/kT), so it includes the zero-point energy, which the barrier leaves out. Every method's rate has r²SCAN's prefactor, in which any other mode within 15 cm⁻¹ of zero counts as 15. The modes are the whole cell's, at the lower cutoff. Structures and charges are r²SCAN's. A metal counts as bonded to O and to H within 2.65 and 2.45 Å for In, 2.75 and 2.45 Å for Hf and 2.5 and 2.25 Å for Zn. A bond to O is broken or made if it passes that by 0.15 Å on both sides. Coordinates are in Å from the O, the vacant site, the H or the middle of two H.", "film's_making": "The film is modelled by 6 cubic and periodic cells of 145 atoms, with no surface and no hydrogen of their own. They're fully oxidised (In at +3, Hf at +4, Zn at +2), so no cation dopes them, and they have no carriers. A learned potential cooled each from a melt, at 30 K/ps from 1,900 to 700 K, at no pressure. Its cations began mixed at random, and cells so small can't show whether they would separate. 1 more of this film's cells was dropped for beginning to crystallise. r²SCAN relaxed the cells to zero pressure, though a cube keeps a shear stress, mostly of 1 to 2 GPa, and aged them: it put a vacancy (neutral, and +2) or a proton at each O, or a hydride beside each metal atom, relaxed, undid that and relaxed again, and kept forms that were over 0.04 eV lower with no O–O or metal–metal bond. A wider search can still find lower ones. A sputtered or ALD film isn't made so, and its structure may differ.", "known_errors": "A random sample of defects was repeated, across some tens of amorphous oxides of In or Sn with various other cations. At the same structures, 55 r²SCAN barriers differed in VASP by 0.04 eV (root mean square; 5% of their mean). Against the RPA at the same structures, 227 barriers differed by 14% of their mean in r²SCAN, 8% in HSE06, 7% in DD-PBE0 and 18% in HISS (root mean squares). On average r²SCAN's were 7% lower, and HISS's 7% higher. The following tests are of the same methods in amorphous In–Ga–Zn oxides, and not in this film. At 34 sites r²SCAN's search was repeated with twice the effort and another seed. Of their 50 lowest barriers, 37 stayed within 0.05 eV. The rest moved by a median of 24%, and three several-fold, mostly as the defect began in another form. At the full cutoff and with opposite finite differences, 12 hops' r²SCAN prefactors moved by 0.08 of a decade (root mean square; 20%), but the harmonic approximation itself wasn't tested. Converged again in cells eight times as large, in r²SCAN at the lower cutoff, 61 barriers moved by 0.10 eV (root mean square; 12% of their mean), and most where the defect rearranges the film widely. Nine more had saddles whose filled level lay over r²SCAN's conduction edge or within 0.3 eV of it, and at least four of those ionised. Even with their electrons kept at the defect, the nine fell by 25% on average (17% in HSE06 at those structures), and two by over 75%. ", "lab_check": "Nothing that this method gives for defects in this film has been checked against measurements. Against six measured amorphous oxides with Sn or Mg, HSE06's gaps were on average 31% too narrow, and HISS's and DD-PBE0's 12 and 15% off (root mean squares). What follows is of the same method in oxides of In, Ga and Zn alone. We found no measured barrier or rate that is known to be this defect's, so these values are unchecked. Models of films' anneals and transistors' drift that were built on like calculations have missed their tests against measurements.", "cell": {"atoms": "In30 Hf10 Zn20 O85", "side_Å": 12.21, "film's_density_g/cm³": 7.16}, "site": "cell 2, site 99 (In4), an O that was chosen at random, apart from its cell's others", "charges": [{"charge": "+2", "start": {"vacant_O_site_in_the_perfect_film,_which_isn't_the_chosen_one": {"its_metals_(and_how_many_O_each_has)": "Zn at 1.97 Å (4 O), Hf at 2.11 Å (6 O), In at 2.17 Å (6 O), Hf at 2.32 Å (7 O)", "Bader_charge_e": -1.31, "electron's_potential_energy_over_the_mean_at_O_eV": 0.16}}, "search": "26 relaxations at neighbouring places, 37 NEBs and 36 saddles", "hops": [{"hop": "the vacancy moves", "saddles_on_the_way": 1, "film's_change": {"furthest_move": "O by 1.85 Å", "move_over_0.5_Å": "8 O, 1 Zn and 1 In", "bonds_broken": "2 In–O, 1 Hf–O and 2 Zn–O", "bonds_made": "4 In–O, 2 Hf–O and 3 Zn–O"}, "saddle": {"its_unstable_mode_moves_most": "O", "moving_O's_metals": "Zn at 1.89 Å (4 O), Zn at 2.01 Å (4 O), In at 2.02 Å (5 O)", "atoms_within_3.5_Å_of_the_moving_O_xyz": "O 0.00 0.00 0.00; Zn -1.64 -0.89 -0.28; Zn 0.54 1.89 0.43; In 1.81 -0.86 0.24; O -1.82 0.47 -2.01; O 2.51 1.21 0.11; O -2.02 1.72 0.96; O 1.18 -2.77 -0.71; Hf -0.08 0.12 -3.10; O 1.66 -1.41 2.25; O 1.09 1.61 -2.51; O -0.38 3.22 -0.64; O -1.83 -2.85 0.05; O -3.25 -0.59 0.81; In -0.25 -1.88 2.85; In -2.24 2.45 -1.04", "imaginary_wavenumber_cm⁻¹": 95}, "end": {"metals_about_the_emptied_site": "In2HfZn"}, "end_over_the_start_eV": {"r²SCAN": 0.22, "HSE06": 0.34, "DD-PBE0": 0.33, "HISS": 0.36, "HSE06, relaxed": 0.33}, "barrier_eV": {"r²SCAN": 0.58, "HSE06": 0.73, "DD-PBE0": 0.73, "HISS": 0.87, "HSE06, relaxed": 0.73}, "barrier's_range_across_methods": {"eV": 0.29, "percent_of_their_mean": 40}, "zero-point_change_eV": -0.06, "rates": {"100 °C": {"prefactor_THz": 190.0, "log10_of_the_rate_per_second": {"r²SCAN": 6.5, "HSE06": 4.4, "DD-PBE0": 4.5, "HISS": 2.5, "HSE06, relaxed": 4.4}, "range_in_decades": 3.9}, "250 °C": {"prefactor_THz": 160.0, "log10_of_the_rate_per_second": {"r²SCAN": 8.6, "HSE06": 7.2, "DD-PBE0": 7.2, "HISS": 5.8, "HSE06, relaxed": 7.1}, "range_in_decades": 2.8}, "400 °C": {"prefactor_THz": 150.0, "log10_of_the_rate_per_second": {"r²SCAN": 9.8, "HSE06": 8.7, "DD-PBE0": 8.7, "HISS": 7.7, "HSE06, relaxed": 8.7}, "range_in_decades": 2.2}}}, {"hop": "the vacancy moves", "saddles_on_the_way": 2, "film's_change": {"furthest_move": "O by 1.77 Å", "move_over_0.5_Å": "3 O", "bonds_broken": "2 In–O and 1 Hf–O", "bonds_made": "2 In–O, 2 Hf–O and 1 Zn–O"}, "saddle": {"its_unstable_mode_moves_most": "O", "moving_O's_metals": "Hf at 1.93 Å (6 O), In at 1.97 Å (5 O)", "atoms_within_3.5_Å_of_the_moving_O_xyz": "O 0.00 0.00 0.00; Hf 0.43 1.27 -1.40; In -0.66 -0.55 1.77; O 2.40 0.66 -0.98; O -0.09 -2.49 -1.17; In 2.51 0.31 1.21; O -0.21 2.85 0.31; O 1.59 -1.37 2.06; O -2.35 0.87 1.66; O -1.23 2.22 -2.02; O 0.56 0.26 -3.24; Zn 0.59 -1.68 -2.78; Zn -3.37 0.49 0.06; Hf -2.07 -2.24 -1.62", "imaginary_wavenumber_cm⁻¹": 117}, "end": {"metals_about_the_emptied_site": "InHf2Zn"}, "end_over_the_start_eV": {"r²SCAN": 0.58, "HSE06": 0.49, "DD-PBE0": 0.49, "HISS": 0.44, "HSE06, relaxed": 0.49}, "barrier_eV": {"r²SCAN": 0.74, "HSE06": 0.67, "DD-PBE0": 0.67, "HISS": 0.66, "HSE06, relaxed": 0.67}, "barrier's_range_across_methods": {"eV": 0.08, "percent_of_their_mean": 11}, "zero-point_change_eV": -0.01, "rates": {"100 °C": {"prefactor_THz": 10.0, "log10_of_the_rate_per_second": {"r²SCAN": 3.1, "HSE06": 4.0, "DD-PBE0": 4.0, "HISS": 4.1, "HSE06, relaxed": 3.9}, "range_in_decades": 1.0}, "250 °C": {"prefactor_THz": 11.0, "log10_of_the_rate_per_second": {"r²SCAN": 6.0, "HSE06": 6.6, "DD-PBE0": 6.6, "HISS": 6.7, "HSE06, relaxed": 6.6}, "range_in_decades": 0.7}, "400 °C": {"prefactor_THz": 11.0, "log10_of_the_rate_per_second": {"r²SCAN": 7.5, "HSE06": 8.0, "DD-PBE0": 8.0, "HISS": 8.1, "HSE06, relaxed": 8.0}, "range_in_decades": 0.6}}}, {"hop": "the vacancy moves", "saddles_on_the_way": 2, "film's_change": {"furthest_move": "O by 3.20 Å", "move_over_0.5_Å": "7 O, 1 In and 1 Zn", "bonds_broken": "4 In–O and 4 Zn–O", "bonds_made": "5 In–O, 3 Hf–O and 4 Zn–O"}, "saddle": {"its_unstable_mode_moves_most": "O", "moving_O's_metals": "In at 2.05 Å (5 O), In at 2.21 Å (5 O), In at 2.36 Å (6 O)", "atoms_within_3.5_Å_of_the_moving_O_xyz": "O 0.00 0.00 0.00; In -0.15 1.70 -1.15; In -1.81 0.30 1.24; In 1.36 -1.22 -1.50; O -1.50 -1.77 0.89; O 1.80 0.82 -1.81; O 2.32 -1.33 0.45; In 0.57 -2.40 1.37; O -2.14 1.89 -0.10; Zn 2.89 0.55 -0.08; In -1.72 -2.30 -1.23; O -1.31 0.88 -2.75; O 0.42 -3.06 -0.94; O -1.05 0.51 3.28", "imaginary_wavenumber_cm⁻¹": 88}, "end": {"metals_about_the_emptied_site": "In3"}, "end_over_the_start_eV": {"r²SCAN": 0.3, "HSE06": 0.36, "DD-PBE0": 0.35, "HISS": 0.36, "HSE06, relaxed": 0.36}, "barrier_eV": {"r²SCAN": 1.42, "HSE06": 1.54, "DD-PBE0": 1.54, "HISS": 1.71, "HSE06, relaxed": 1.55}, "barrier's_range_across_methods": {"eV": 0.29, "percent_of_their_mean": 19}, "zero-point_change_eV": -0.09, "rates": {"100 °C": {"prefactor_THz": 2600.0, "log10_of_the_rate_per_second": {"r²SCAN": -3.7, "HSE06": -5.5, "DD-PBE0": -5.4, "HISS": -7.7, "HSE06, relaxed": -5.5}, "range_in_decades": 4.0}, "250 °C": {"prefactor_THz": 2100.0, "log10_of_the_rate_per_second": {"r²SCAN": 1.7, "HSE06": 0.4, "DD-PBE0": 0.5, "HISS": -1.2, "HSE06, relaxed": 0.4}, "range_in_decades": 2.8}, "400 °C": {"prefactor_THz": 1900.0, "log10_of_the_rate_per_second": {"r²SCAN": 4.7, "HSE06": 3.7, "DD-PBE0": 3.7, "HISS": 2.5, "HSE06, relaxed": 3.7}, "range_in_decades": 2.2}}, "notes": ["Its prefactor is unusually large, as the modes are much softer at the saddle. The harmonic rate may be too high, or another of its saddles may limit it."]}]}, {"charge": "0", "start": {"vacant_O_site_in_the_perfect_film": {"its_metals_(and_how_many_O_each_has)": "In at 2.14 Å (5 O), In at 2.17 Å (6 O), In at 2.34 Å (6 O), In at 2.48 Å (6 O)", "Bader_charge_e": -1.29, "electron's_potential_energy_over_the_mean_at_O_eV": -0.26}, "trapped_electrons": {"of_the_highest_filled_level": "In with 3 O has 26% (and gains 0.74 e), In with 5 O has 13% (and gains 0.39 e)", "closest_of_those_metals": "In–In at 2.87 Å, against 3.37 in the perfect film"}}, "search": "15 relaxations at neighbouring places, 14 NEBs and 15 saddles", "ionising": "It can give electrons to the conduction band. In r²SCAN the lowest such way found has its top 1.33 eV over the start. That is only an upper bound, and has no rate, since the band lies well over its true edge at this k-point.", "hops": [{"hop": "the vacancy moves", "saddles_on_the_way": 2, "at_the_highest": "a rearrangement on the way", "film's_change": {"furthest_move": "O by 2.98 Å", "move_over_0.5_Å": "1 O", "bonds_broken": "1 In–O and 2 Hf–O", "bonds_made": "2 In–O"}, "saddle": {"its_unstable_mode_moves_most": "O", "moving_O's_metals": "In at 1.99 Å (5 O), In at 2.03 Å (5 O), In at 2.29 Å (6 O)", "atoms_within_3.5_Å_of_the_moving_O_xyz": "O 0.00 0.00 0.00; In -1.75 -0.94 -0.07; In 1.82 -0.75 -0.49; In 0.17 2.27 0.19; O 2.05 1.56 -0.62; O -1.46 -0.44 2.18; O -1.06 1.94 -1.57; In 0.63 -0.78 2.57; O 0.48 1.49 2.30; O 2.52 -0.34 1.57; O -1.84 -0.95 -2.26; Hf -0.52 0.41 -3.00; O 1.41 -0.35 -2.73; O -3.40 0.35 -0.18; O -1.78 2.80 1.08", "imaginary_wavenumber_cm⁻¹": 90}, "end": {"trapped_electrons": {"of_the_highest_filled_level": "In with 4 O has 22% (and gains 0.69 e), In with 5 O has 13% (and gains 0.40 e)", "closest_of_those_metals": "In–In at 2.89 Å, against 3.32 in the perfect film"}, "metals_about_the_emptied_site": "In3Hf"}, "end_over_the_start_eV": {"r²SCAN": -0.39, "HSE06": -0.39, "DD-PBE0": -0.38, "HISS": -0.33, "HSE06, relaxed": -0.38}, "barrier_eV": {"r²SCAN": 0.34, "HSE06": 0.37, "DD-PBE0": 0.37, "HISS": 0.36, "HSE06, relaxed": 0.37}, "barrier's_range_across_methods": {"eV": 0.03, "percent_of_their_mean": 8}, "zero-point_change_eV": 0.0, "other_saddles_that_slow_it": [{"over_r²SCAN's_highest_eV": {"r²SCAN": -0.03, "HSE06": -0.06, "DD-PBE0": -0.06, "HISS": -0.08}, "imaginary_wavenumber_cm⁻¹": 64, "zero-point_change_eV": 0.01, "prefactor_THz": {"100 °C": 2.9, "250 °C": 3.3, "400 °C": 3.5}}], "rates": {"100 °C": {"prefactor_THz": 3.8, "log10_of_the_rate_per_second": {"r²SCAN": 7.7, "HSE06": 7.6, "DD-PBE0": 7.5, "HISS": 7.6, "HSE06, relaxed": 7.5}, "range_in_decades": 0.3}, "250 °C": {"prefactor_THz": 4.0, "log10_of_the_rate_per_second": {"r²SCAN": 9.1, "HSE06": 9.0, "DD-PBE0": 8.9, "HISS": 9.0, "HSE06, relaxed": 8.9}, "range_in_decades": 0.2}, "400 °C": {"prefactor_THz": 4.1, "log10_of_the_rate_per_second": {"r²SCAN": 9.8, "HSE06": 9.7, "DD-PBE0": 9.7, "HISS": 9.8, "HSE06, relaxed": 9.7}, "range_in_decades": 0.1}}, "notes": ["Its rates count the other saddle given too, while the barrier and the prefactor beside them are those of r²SCAN's highest alone. A height over it is from single points at both saddles, as the search left them, with spin tested only at a narrow gap. Relaxed HSE06 takes HSE06's."]}], "notes": ["The search went on past any minimum in which its electrons stayed on the same two metals, or in the same lone pair of a Sn, Sb or Ge, and counted that as its own site."]}], "note_on_the_runs": "A run of rough relaxations has up to four, with the time of all and the steps of the longest.", "run_times": ["rough r²SCAN relaxations of a search, in our DFT code, 14 runs (144 atoms): 279 to 1,107 s each on 4 vCPUs (AMD EPYC, Intel Xeon).", "rough r²SCAN bands, with their saddles and descents, in our DFT code, 51 runs (144 atoms): 113 to 3,266 s each on 4 vCPUs (AMD EPYC, Intel Xeon).", "r²SCAN saddle search and single point, in our DFT code, 5 runs (144 atoms): 242 to 759 s each on 8 vCPUs (AMD EPYC, Intel Xeon).", "single points in HSE06, DD-PBE0, HISS, with the search for lower states, in our DFT code, 8 runs (144 atoms): 41 to 60 s each on one H100.", "HSE06 saddle search and single point, in our DFT code, 4 runs (144 atoms): 28 to 39 s each on one H100.", "r²SCAN relaxation and single point, in our DFT code, 4 runs (144 atoms): 155 to 648 s each on 8 vCPUs (AMD EPYC, Intel Xeon).", "HSE06 relaxation and single point, in our DFT code, 4 runs (144 atoms): 22 to 33 s each on one H100.", "the whole cell's rough r²SCAN force constants, by finite differences, in our DFT code, 7 runs (144 atoms): 139 to 180 s each on one H100.", "single points in r²SCAN, HSE06, DD-PBE0, HISS, with the search for lower states, in our DFT code, 2 runs (144 atoms): 47 to 49 s each on one H100."]}